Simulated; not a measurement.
{"property": "segregation of a dopant, solute or vacancy to a planar fault", "host": "GaAs", "host_structure": "zinc-blende", "fault": "coherent twin boundary on (1 1 1)", "guest": "interstitial Na, at a charge of +1", "series": ["Interstitials at the coherent twin boundary on (1 1 1) in zinc-blende GaAs"], "definition": "A segregation energy is that of the cell with the guest at a site, less that with it at the reference, 6.2 Å from the fault's middle. A negative one means that the fault binds the guest. The twin is a rotated one, which keeps the crystal's polarity. The cell has a uniform background of opposite charge, and no free carriers. The record is for this charge alone, which needn't be the stable one. The fault is polar: in r²SCAN an electron's potential energy steps by +0.001 eV across it, as the height rises towards the cation face. So a positive guest lies 0.001 eV higher anywhere below the fault, until free carriers screen the step. Its energies are shifted to count from the crystal on the other side, with the repeated cell's own field taken out. Every method takes r²SCAN's step, so they agree more than they otherwise would. ", "method": "r²SCAN in VASP 6.6.1, with plane waves and PAW, in a fixed periodic cell of 240 sites, in which the faults lie 16 Å apart and the guest 13.9 Å from its images. The learned potential PET-MAD, which knows no charge, relaxed 29 starts, in the empty spheres and bonds near the fault and far from it. r²SCAN relaxed every atom from 18 starts, among them the potential's lowest forms, shaken and without symmetry. It took the PAW files As, Ga and Na_pv, and our own optimiser moved the atoms. Any Bader charges are critic2's, on VASP's grid, and any moments are within the PAW spheres. The plane waves had a cutoff of 350 eV, with Gaussian smearing of 0.01 eV, and energies are taken to zero width. The k-mesh was 2×2×1, shifted off Γ. Each final structure was run with and without spin, unless it had closed shells and a gap of over 0.4 eV, and the lower state kept. HSE06 and PBEsol repeated the main sites as single points on r²SCAN's structures, at 350 and 350 eV. The structures were scaled by 1.002 for PBEsol, which brings the pure host to that functional's own volume. HSE06 began from r²SCAN's spin, at the one k-point (¼, ¼, ¼) and with a coarser grid for the orbitals, and its energies add r²SCAN's change from those to its own mesh and grid. There is no spin–orbit coupling, and no vibration or temperature. Neighbours are listed out to 3.00 Å, or to 1.22 times the nearest one's distance if that is more. The clean fault's and the perfect crystal's values are from smaller cells, with their own meshes and cutoffs. VASP's warning BRMIX is harmless where it comes from starting a charged cell with neutral atoms' densities.", "known_errors": "No segregation energy has been checked against a measurement. Wider or longer cells moved ten guests' energies by 0.003 eV (3%) on average, and at most by 0.019. A search with about three times the starts, and harder shakes, changed one of 32 cases drawn at random by over 0.01 eV: an interstitial H, by 0.08. None of those guests had a lone pair. Any checks and tests that are quoted were made in another program, our DFT code, on like cells. On 33 cases in semiconductors, the two programs' segregation energies differed on average by 0.005 eV (2%) in r²SCAN and 0.004 (2%) in HSE06, and at most by 0.04 of 1.5 eV.", "segregation_energy_on_the_lowest_site_found_in_the_fault's_own_layers_eV": {"r2SCAN": -0.434, "HSE06": -0.438, "PBEsol": -0.418}, "agreement": "The methods agree on the sign. They span 0.02, or 5% of their mean size.", "sites": [{"height_ang": -0.09, "segregation_energy_eV": {"r2SCAN": -0.434, "HSE06": -0.438, "PBEsol": -0.418}, "r2SCAN": {"neighbours_ang": "3 As at 2.740, 3 Ga at 2.740, 3 As at 3.038, 3 Ga at 3.196", "bader_charge_e": 0.8, "gap_on_a_mesh_that_misses_the_band_edges_eV": 1.64}}, {"height_ang": 2.87, "segregation_energy_eV": {"r2SCAN": -0.015}, "r2SCAN": {"neighbours_ang": "1 Ga at 2.635, 3 Ga at 2.647, 2 As at 2.854, 1 As at 2.859, 1 As at 2.866, 2 As at 2.872", "bader_charge_e": 0.8, "gap_on_a_mesh_that_misses_the_band_edges_eV": 1.61}}, {"height_ang": -2.87, "segregation_energy_eV": {"r2SCAN": 0.152}, "r2SCAN": {"neighbours_ang": "3 As at 2.578, 1 As at 2.582, 6 Ga at 2.921", "bader_charge_e": 0.8, "gap_on_a_mesh_that_misses_the_band_edges_eV": 1.65}}, {"height_ang": -3.68, "segregation_energy_eV": {"r2SCAN": -0.011}, "r2SCAN": {"neighbours_ang": "2 Ga at 2.643, 2 Ga at 2.648, 2 As at 2.856, 2 As at 2.862, 2 As at 2.869", "bader_charge_e": 0.8, "gap_on_a_mesh_that_misses_the_band_edges_eV": 1.66}}, {"height_ang": 3.69, "segregation_energy_eV": {"r2SCAN": 0.156}, "r2SCAN": {"neighbours_ang": "3 As at 2.577, 1 As at 2.582, 3 Ga at 2.916, 3 Ga at 2.924", "bader_charge_e": 0.8, "gap_on_a_mesh_that_misses_the_band_edges_eV": 1.65}}, {"height_ang": 6.15, "role": "the reference", "stands_at_eV": 0.0, "r2SCAN": {"neighbours_ang": "1 Ga at 2.640, 3 Ga at 2.645, 1 As at 2.856, 5 As at 2.864", "bader_charge_e": 0.8, "gap_on_a_mesh_that_misses_the_band_edges_eV": 1.66}}, {"height_ang": -6.15, "segregation_energy_eV": {"r2SCAN": 0.164}, "r2SCAN": {"neighbours_ang": "1 As at 2.574, 3 As at 2.580, 3 Ga at 2.917, 3 Ga at 2.923", "bader_charge_e": 0.8, "gap_on_a_mesh_that_misses_the_band_edges_eV": 1.68}}, {"height_ang": -6.96, "segregation_energy_eV": {"r2SCAN": 0.002}, "r2SCAN": {"neighbours_ang": "1 Ga at 2.639, 3 Ga at 2.646, 1 As at 2.855, 4 As at 2.863, 1 As at 2.871", "bader_charge_e": 0.8, "gap_on_a_mesh_that_misses_the_band_edges_eV": 1.66}}], "clean_fault_r2SCAN": {"energy_mJ_per_m2": 24.1, "expansion_along_the_normal_ang": 0.014, "volume_for_each_site_ang3": 22.83}, "perfect_crystal_r2SCAN": {"space_group": "F-43m (216)", "unstrained_cell_to_which_the_indices_refer": {"a_ang": 5.672, "b_ang": 5.672, "c_ang": 5.672, "alpha": 90.0, "beta": 90.0, "gamma": 90.0}, "bulk_modulus_at_fixed_shape_and_sites_GPa": 74, "unstrained_gap_on_its_own_denser_mesh_eV": 0.98}, "structures_r2SCAN": {"about": "The atoms are those nearest the guest, in Å from it, with z along the fault's normal.", "cell_ang": [[12.032, -6.947, 0.0], [0.0, 13.893, 0.0], [0.0, 0.0, 32.775]], "at_a_height_of_-0.09_ang": ["Na 0.000 0.000 0.000", "As 2.065 1.193 1.345", "Ga 0.000 -2.466 -1.196", "As -0.002 -2.387 1.345", "Ga 2.135 1.232 -1.196", "Ga -2.135 1.233 -1.197", "As -2.068 1.194 1.344", "As 2.004 -1.157 -1.967", "As -2.004 -1.158 -1.967", "As 0.000 2.315 -1.967", "Ga 2.030 -1.174 2.169", "Ga -0.002 2.346 2.169", "Ga -2.034 -1.173 2.169"], "at_the_reference": ["Na 0.000 0.000 0.000", "Ga -2.154 -1.243 -0.885", "Ga 0.004 2.493 -0.884", "Ga 2.161 -1.243 -0.884", "Ga 0.007 0.003 2.646", "As -2.018 -1.166 1.650", "As 0.005 -2.332 -1.661", "As -2.018 1.170 -1.661", "As 0.007 2.341 1.650", "As 2.032 -1.166 1.650", "As 2.025 1.169 -1.660"]}, "run_times": ["r²SCAN relaxation of the perfect crystal, in VASP (2 atoms): 119 s on 16 vCPUs (AMD EPYC).", "r²SCAN relaxation of a fault, with single points of it and of the perfect crystal, in VASP, 2 runs (20 to 44 atoms): 1,407 to 1,869 s each on 32 vCPUs (AMD EPYC).", "a search of a guest's sites and forms on the learned potential PET-MAD (240 atoms): 218 s on 16 vCPUs (AMD EPYC).", "r²SCAN runs of the wide cell without a guest, in VASP, 2 runs (240 atoms): 797 to 3,618 s each on 32 vCPUs (AMD EPYC).", "r²SCAN relaxation and single point of a guest at one site, in VASP, 18 runs (241 atoms): 2,705 to 9,452 s each on 32 vCPUs (AMD EPYC, Intel Xeon).", "HSE06 single points on r²SCAN's structures, in VASP, 2 runs (241 atoms): 4,867 to 5,729 s each on 32 vCPUs (AMD EPYC).", "PBEsol search for the perfect crystal's volume, in VASP (2 atoms): 22 s on 16 vCPUs (Intel Xeon).", "PBEsol single points on r²SCAN's structures, in VASP, 2 runs (241 atoms): 389 to 440 s each on 32 vCPUs (AMD EPYC)."]}